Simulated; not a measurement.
{"formula": "Ba4N2BrCl", "space_group": "R-3m", "property": "Bader charges", "method": {"name": "r²SCAN+rVV10, with Bader's analysis of the density", "program": "our DFT code", "known_error": "In our tests on over 100 crystals, our DFT code's and VASP's mean charges of an element differed by 0.01 e in the median, and by about 0.3 e at most, in perchlorates, where our DFT code's match a calculation with all the electrons."}, "notes": ["A Bader charge is not an oxidation state: in a salt it's usually smaller, and in an alloy it also counts how the atoms share the space.", "Our own script averages the atoms' charges, and gives any maximum of the density on a bond between two like atoms of a non-metal or metalloid to those atoms.", "The remaining notes are on the crystal's structure and ground state.", "The gap in r²SCAN+rVV10 is typically 20 to 30% too narrow, by our tests."], "structure": {"cell": {"a": 4.092, "c": 46.367}, "sites": [["Ba", "6c", 0, 0, 0.1168], ["Ba", "6c", 0, 0, 0.3869], ["N", "6c", 0, 0, 0.2482], ["Br", "3a", 0, 0, 0], ["Cl", "3b", 0, 0, 0.5]], "relaxed_in": "r²SCAN+rVV10", "starting_structure": "a guess, made by putting other elements into another crystal's structure, and relaxing or resizing it with learned potentials"}, "values": {"mean_charges_e": {"Ba": 1.35, "N": -1.86, "Br": -0.82, "Cl": -0.85}, "mean_basin_volumes_Å3": {"Ba": 27.5, "N": 21.5, "Br": 38.0, "Cl": 33.2}}, "ground_state": {"method": "r²SCAN+rVV10", "program": "our DFT code", "energy_above_hull_meV_per_atom": 4, "magnetic_order": "none"}, "run_times": {"this_property": ["Our DFT code, r²SCAN+rVV10 single point with Bader charges (8 atoms, 196 k-points): 37 s on 4 vCPUs (Intel Xeon)."]}}